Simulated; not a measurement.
{"series": "Paramagnetic pairs with Sc on a site of Hf in monoclinic HfO₂, at the charge +2", "what_changes": "its partner (a small v is a vacancy)", "about": "These values are gathered from the members' own records, and the series may have further members that aren't given here. A pair of members is compared in the methods that have both. The methods disagree on it if two put it in opposite orders, each by more than any stated margin, and it's otherwise too close to tell if one is within that margin. Signs are counted likewise. A percentage is null where the mean size is within the margin. Agreement between methods doesn't show that they're right.", "quantities": [{"quantity": "the principal hyperfine coupling of ¹⁷⁷Hf, for the shell and along the axis where it's largest in HSE06, in MHz", "methods_and_checks": ["These are calculated by DFT in VASP, in HSE06, a dielectric-dependent PBE0, r²SCAN and PBEsol, all at HSE06's static structure, with no spin–orbit coupling. Even in the hybrids, a small isotropic part can be off by tens of per cent or more for that reason, as each record's tests on radicals show. Each cell has one k-point. For the same spin density a coupling goes as 1/S. Against measured couplings, HSE06's median error in size was 7% for nuclei other than transition-metal guests' own, which passed our check, and 39% for those, which missed it: d³ and d⁵ ions were too small, and the d⁷ and d⁸ ions of Co, Ni and Cu too large."], "members": [{"member": "C_O, S = 1/2", "note": "on site 2 of O's 2 kinds (3 Hf at a mean 2.08 Å in the crystal)", "HSE06": 76.5, "DD-PBE0": 76.8, "r²SCAN": 69.5, "PBEsol": 76.3}, {"member": "Sn_Hf, S = 3/2", "note": "another state is close", "HSE06": -7.28, "DD-PBE0": -7.14, "r²SCAN": -7.37, "PBEsol": -6.03}, {"member": "W_Hf, S = 1/2", "HSE06": -20.2, "DD-PBE0": -19.7, "r²SCAN": -19.4, "PBEsol": -13.9}, {"member": "v_O, S = 1/2", "note": "on site 2 of O's 2 kinds (3 Hf at a mean 2.08 Å in the crystal)", "HSE06": -16.3, "DD-PBE0": -16.1, "r²SCAN": -16.0, "PBEsol": -12.9}], "agreement": {"margin": 1.0, "all methods": {"on_each_member's_sign": {"agree": 4, "disagree": 0}, "on_each_pair's_order": {"agree": 5, "disagree": 0, "too_close_to_tell": 1}}, "DD-PBE0 against HSE06": {"on_each_member's_sign": {"agree": 4, "disagree": 0}, "on_each_pair's_order": {"agree": 6, "disagree": 0}, "mean_difference": 0.285, "mean_absolute_difference_as_percent_of_the_mean_size": 0.9, "mean_absolute_difference_in_changes_between_members_as_percent_of_their_mean_size": 0.4}, "r²SCAN against HSE06": {"on_each_member's_sign": {"agree": 4, "disagree": 0}, "on_each_pair's_order": {"agree": 6, "disagree": 0}, "mean_difference": -1.5, "mean_absolute_difference_as_percent_of_the_mean_size": 6.8, "mean_absolute_difference_in_changes_between_members_as_percent_of_their_mean_size": 8.0}, "PBEsol against HSE06": {"on_each_member's_sign": {"agree": 4, "disagree": 0}, "on_each_pair's_order": {"agree": 5, "disagree": 0, "too_close_to_tell": 1}, "mean_difference": 2.69, "mean_absolute_difference_as_percent_of_the_mean_size": 9.3, "mean_absolute_difference_in_changes_between_members_as_percent_of_their_mean_size": 7.2}}}, {"quantity": "the principal hyperfine coupling of ¹⁷O, for the shell and along the axis where it's largest in HSE06, in MHz", "methods_and_checks": ["These are calculated by DFT in VASP, in HSE06, a dielectric-dependent PBE0, r²SCAN and PBEsol, all at HSE06's static structure, with no spin–orbit coupling. Even in the hybrids, a small isotropic part can be off by tens of per cent or more for that reason, as each record's tests on radicals show. Each cell has one k-point. For the same spin density a coupling goes as 1/S. Against measured couplings, HSE06's median error in size was 7% for nuclei other than transition-metal guests' own, which passed our check, and 39% for those, which missed it: d³ and d⁵ ions were too small, and the d⁷ and d⁸ ions of Co, Ni and Cu too large."], "members": [{"member": "C_O, S = 1/2", "note": "on site 2 of O's 2 kinds (3 Hf at a mean 2.08 Å in the crystal)", "HSE06": -57.8, "DD-PBE0": -56.8, "r²SCAN": -64.6, "PBEsol": -48.2}, {"member": "Sn_Hf, S = 3/2", "note": "another state is close", "HSE06": -97.1, "DD-PBE0": -94.9, "r²SCAN": -102.0, "PBEsol": -62.6}, {"member": "W_Hf, S = 1/2", "HSE06": -293.0, "DD-PBE0": -286.0, "r²SCAN": -296.0, "PBEsol": -162.0}, {"member": "v_O, S = 1/2", "note": "on site 2 of O's 2 kinds (3 Hf at a mean 2.08 Å in the crystal)", "HSE06": -279.0, "DD-PBE0": -271.0, "r²SCAN": -286.0, "PBEsol": -177.0}], "agreement": {"margin": 1.0, "all methods": {"on_each_member's_sign": {"agree": 4, "disagree": 0}, "on_each_pair's_order": {"agree": 5, "disagree": 1}}, "DD-PBE0 against HSE06": {"on_each_member's_sign": {"agree": 4, "disagree": 0}, "on_each_pair's_order": {"agree": 6, "disagree": 0}, "mean_difference": 4.55, "mean_absolute_difference_as_percent_of_the_mean_size": 2.5, "mean_absolute_difference_in_changes_between_members_as_percent_of_their_mean_size": 2.9}, "r²SCAN against HSE06": {"on_each_member's_sign": {"agree": 4, "disagree": 0}, "on_each_pair's_order": {"agree": 6, "disagree": 0}, "mean_difference": -5.43, "mean_absolute_difference_as_percent_of_the_mean_size": 3.0, "mean_absolute_difference_in_changes_between_members_as_percent_of_their_mean_size": 1.6}, "PBEsol against HSE06": {"on_each_member's_sign": {"agree": 4, "disagree": 0}, "on_each_pair's_order": {"agree": 5, "disagree": 1}, "mean_difference": 69.3, "mean_absolute_difference_as_percent_of_the_mean_size": 38.1, "mean_absolute_difference_in_changes_between_members_as_percent_of_their_mean_size": 48.6}}}]}